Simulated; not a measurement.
{"title": "Cl dissolved in MoP, between its sites and at its vacancies", "series": ["Cl in conducting borides, oxides and phosphides, at vacancies", "Cl in conducting borides, oxides and phosphides, between the sites", "Light impurities in MoP, at Mo vacancies", "Light impurities in MoP, at P vacancies", "Light impurities in MoP, between the sites"], "method": "Plane-wave PAW DFT in VASP 6.6.1, in a neutral periodic cell of the ideal crystal, of fixed size, with no spin–orbit coupling. The supercells have no spin, though PBEsol tested the guest's main structures for a moment. The learned potentials PET-OMat-S 1.0 and PET-MAD-S 1.6 proposed structures and shaped the optimiser's steps, and give none of the values. r²SCAN relaxed them with quicker settings: a coarse 2×2×2 k-mesh, a smearing of 0.2 eV, a cutoff of 400 eV, and softer PAW datasets, some with fewer semicore shells. Those also gave the guest's force constants, by central differences with the host held still. Its final energies are single points at 500 eV, with the recommended or harder datasets, on a 5×5×5 mesh in the coarse mesh's density (Harris's energy), extrapolated from a smearing of 0.1 eV to none. For those each structure was given any symmetry that it had within 0.1 Å, and stretched to those datasets' lattice, which was relaxed at 800 eV. r²SCAN+rVV10, PBEsol and RPBE gave single points at those structures on the coarse mesh, stretched to each one's own lattice (for r²SCAN+rVV10 only to first order, by the pressure), and take r²SCAN's correction for the mesh and its force constants. Each relaxed its own gases and elements.", "search": "Each potential relaxed the guest from starts all over the crystal and within 2.8 Å of each vacancy, and shook the lowest forms. Forms with a neighbour of another element in the vacancy, and the guest at that neighbour's site, were also sought. r²SCAN screened the unlike low ones by single points, and relaxed the likeliest. A lower form can be missed, and the guest meets no other defect or guest. Twenty random cases were searched again, harder and from another seed but with the same potentials. They gave no lower interstitial, and one trap that was 0.04 eV lower. ", "definitions": "A solution energy is that of putting one guest atom in the crystal, in the lowest form found, and is positive where that costs energy. It's static unless it has the zero-point energies, of the guest and the gas alone. At a vacancy the guest may take the empty site or lie beside it, and the removed atom joins its own pure element (body-centred cubic Mo; black P), so those energies are lower in a crystal that is poor in that element, and the sites are not for one equilibrium. A binding energy is that gained when an interstitial guest meets a vacancy that is already there. A solubility is the guests per host atom in equilibrium with 1 bar of each named gas, for an ideal gas and guests that don't meet. Above about −2 it only says how far the guest's activity must fall for the solution to be dilute, and any compound that the guest forms with the host would cap it. Values at a temperature count the guest's own harmonic vibrations and its equivalent places, but not the host's vibrations, expansion, melting or changes of phase, which can be worth a decade or two. A relaxation volume is the defect's swelling of the crystal at a fixed shape: the rise in the cell's pressure times its volume, over the bulk modulus for an even scaling of the perfect crystal. A free crystal's can differ much where the crystal is anisotropic or its atoms shift under pressure, and a small one even in sign. The strain energy is roughly what the even swelling would release, and hasn't been taken off.", "known_errors": "We found no sound measurement for this sort of guest and host, so these values are unchecked. In tests, a still finer mesh moved solution and binding energies by up to 0.07 eV (6%) in eight cases, harder datasets at 600 eV by up to 0.04 eV (1%) in six, and a self-consistent density moved five solution energies by up to 0.03 eV (1%). Seventeen metals' vacancies were within 3% of a second program's. The fine mesh's own correction can be 0.6 eV (20 to 60%), so the other methods, which borrow it, aren't wholly independent. The cell's size wasn't tested. Relaxation volumes come from the coarse mesh, and were up to 12% off for five interstitials, and probably about 20% for copper's vacancy, though one doubtful test gave 50%.", "host": {"name": "MoP", "structure": "WC type", "space_group": "P-6m2 (187)", "r²SCAN lattice constants, Å": [3.237, 3.237, 3.184], "r²SCAN bulk modulus, under a uniform stretch with no relaxation, GPa": 233, "supercell": "128 sites, about 13 Å or more from their images", "formation energy, eV per atom": {"r²SCAN": -0.7, "r²SCAN+rVV10": -0.72, "PBEsol": -0.76, "RPBE": -0.63}, "r²SCAN mean Bader charges, e": {"Mo": 0.76, "P": -0.76}}, "forms": {"as an interstitial": {"solution energy, eV": {"from Cl₂ gas": {"static": {"r²SCAN": 6.42, "r²SCAN+rVV10": 6.29, "PBEsol": 6.25, "RPBE": 6.62}, "with zero-point energies": {"r²SCAN": 6.48, "r²SCAN+rVV10": 6.35, "PBEsol": 6.31, "RPBE": 6.68}}, "from HCl, leaving H₂": {"static": {"r²SCAN": 7.39, "r²SCAN+rVV10": 7.26, "PBEsol": 7.18, "RPBE": 7.53}, "with zero-point energies": {"r²SCAN": 7.42, "r²SCAN+rVV10": 7.29, "PBEsol": 7.21, "RPBE": 7.56}}}, "agreement": "r²SCAN, r²SCAN+rVV10, PBEsol and RPBE put the static solution energy from Cl₂ gas from 6.25 to 6.62 eV, a spread of 6% of r²SCAN's value.", "log₁₀ of the solubility in this form": {"under Cl₂": {"100 °C": {"r²SCAN": -92.6, "r²SCAN+rVV10": -90.9, "PBEsol": -90.3, "RPBE": -95.4}, "400 °C": {"r²SCAN": -53.7, "r²SCAN+rVV10": -52.8, "PBEsol": -52.5, "RPBE": -55.3}, "800 °C": {"r²SCAN": -35.7, "r²SCAN+rVV10": -35.1, "PBEsol": -34.9, "RPBE": -36.6}}, "under HCl and H₂": {"100 °C": {"r²SCAN": -105.9, "r²SCAN+rVV10": -104.1, "PBEsol": -103.1, "RPBE": -107.8}, "400 °C": {"r²SCAN": -61.3, "r²SCAN+rVV10": -60.3, "PBEsol": -59.7, "RPBE": -62.4}, "800 °C": {"r²SCAN": -40.5, "r²SCAN+rVV10": -39.9, "PBEsol": -39.6, "RPBE": -41.2}}}, "r²SCAN's lowest form": {"form": "The guest lies 1.87 Å from the nearest site, which is one of Mo.", "guest's nearest atoms' distances, Å": {"Mo": [2.2, 2.2, 2.2], "P": [2.6, 2.6, 2.6, 2.6, 2.6, 2.6]}, "guest's Bader charge, e": -0.68, "guest's Bader volume, Å³": 12.1, "quanta of the guest's vibrations, meV": [28, 64, 64], "relaxation volume, Å³": 21.2, "strain energy of the fixed cell, eV": 0.18, "atoms around the guest (x y z from it, Å)": "Mo 1.90 -1.10 0.00; Mo -1.90 -1.10 0.00; Mo 0.00 2.20 0.00; P 0.00 -1.99 1.67; P 0.00 -1.99 -1.67; P 1.73 1.00 1.67; P 1.73 1.00 -1.67; P -1.73 1.00 1.67; P -1.73 1.00 -1.67"}}, "at the Mo vacancy": {"lone vacancy's formation energy, eV": {"r²SCAN": 2.3, "r²SCAN+rVV10": 2.41, "PBEsol": 2.4, "RPBE": 2.09}, "solution energy, with the making of the vacancy, eV": {"from Cl₂ gas": {"static": {"r²SCAN": 5.11, "r²SCAN+rVV10": 5.02, "PBEsol": 4.94, "RPBE": 5.25}, "with zero-point energies": {"r²SCAN": 5.15, "r²SCAN+rVV10": 5.06, "PBEsol": 4.98, "RPBE": 5.29}}, "from HCl, leaving H₂": {"static": {"r²SCAN": 6.09, "r²SCAN+rVV10": 5.98, "PBEsol": 5.88, "RPBE": 6.16}, "with zero-point energies": {"r²SCAN": 6.1, "r²SCAN+rVV10": 5.99, "PBEsol": 5.89, "RPBE": 6.17}}}, "binding energy, eV": {"static": {"r²SCAN": 3.61, "r²SCAN+rVV10": 3.69, "PBEsol": 3.71, "RPBE": 3.46}, "with zero-point energies": {"r²SCAN": 3.63, "r²SCAN+rVV10": 3.71, "PBEsol": 3.73, "RPBE": 3.48}}, "agreement": "r²SCAN, r²SCAN+rVV10, PBEsol and RPBE put the static binding energy from 3.46 to 3.71 eV, a spread of 7% of r²SCAN's value.", "log₁₀ of the vacancies per host atom that would trap half of the guests": {"100 °C": {"r²SCAN": -49.9, "r²SCAN+rVV10": -50.9, "PBEsol": -51.3, "RPBE": -47.9}, "400 °C": {"r²SCAN": -28.1, "r²SCAN+rVV10": -28.7, "PBEsol": -28.9, "RPBE": -27.0}, "800 °C": {"r²SCAN": -18.0, "r²SCAN+rVV10": -18.4, "PBEsol": -18.5, "RPBE": -17.4}}, "in r²SCAN": {"form": "The guest lies 1.18 Å from the nearest site, which is one of Mo. Site with no atom of its own within 0.7 Å: Mo (1.2 Å from the guest).", "guest's nearest atoms' distances, Å": {"Mo": [2.37, 2.37], "P": [2.47, 2.47, 2.47, 2.47, 3.03, 3.03]}, "guest's Bader charge, e": -0.55, "guest's Bader volume, Å³": 14.6, "quanta of the guest's vibrations, meV": [32, 36, 48], "relaxation volume, Å³": 10.1, "strain energy of the fixed cell, eV": 0.04, "atoms around the guest (x y z from it, Å)": "Mo -2.27 -0.68 0.00; Mo -0.55 2.30 0.00; P 1.14 1.35 1.73; P 1.14 1.35 -1.73; P -0.59 -1.67 1.73; P -0.59 -1.67 -1.73; P -2.23 1.29 1.60; P -2.23 1.29 -1.60; P 2.58 -1.49 1.60; P 2.58 -1.49 -1.60; Mo 1.04 -0.60 3.20; Mo 1.04 -0.60 -3.20; Mo 2.68 2.25 0.00; Mo -0.60 -3.45 0.00"}}, "at the P vacancy": {"lone vacancy's formation energy, eV": {"r²SCAN": 3.19, "r²SCAN+rVV10": 3.32, "PBEsol": 3.19, "RPBE": 2.77}, "solution energy, with the making of the vacancy, eV": {"from Cl₂ gas": {"static": {"r²SCAN": 3.04, "r²SCAN+rVV10": 2.91, "PBEsol": 3.06, "RPBE": 3.45}, "with zero-point energies": {"r²SCAN": 3.07, "r²SCAN+rVV10": 2.94, "PBEsol": 3.09, "RPBE": 3.48}}, "from HCl, leaving H₂": {"static": {"r²SCAN": 4.01, "r²SCAN+rVV10": 3.87, "PBEsol": 3.99, "RPBE": 4.36}, "with zero-point energies": {"r²SCAN": 4.02, "r²SCAN+rVV10": 3.88, "PBEsol": 4.0, "RPBE": 4.36}}}, "binding energy, eV": {"static": {"r²SCAN": 6.57, "r²SCAN+rVV10": 6.7, "PBEsol": 6.38, "RPBE": 5.94}, "with zero-point energies": {"r²SCAN": 6.59, "r²SCAN+rVV10": 6.73, "PBEsol": 6.41, "RPBE": 5.97}}, "agreement": "r²SCAN, r²SCAN+rVV10, PBEsol and RPBE put the static binding energy from 5.94 to 6.70 eV, a spread of 12% of r²SCAN's value.", "log₁₀ of the vacancies per host atom that would trap half of the guests": {"100 °C": {"r²SCAN": -89.5, "r²SCAN+rVV10": -91.3, "PBEsol": -87.0, "RPBE": -81.0}, "400 °C": {"r²SCAN": -49.9, "r²SCAN+rVV10": -50.9, "PBEsol": -48.5, "RPBE": -45.2}, "800 °C": {"r²SCAN": -31.6, "r²SCAN+rVV10": -32.2, "PBEsol": -30.7, "RPBE": -28.6}}, "in r²SCAN": {"form": "The guest is on a site of P, 0.0 Å from its centre.", "guest's nearest atoms' distances, Å": {"Mo": [2.5, 2.5, 2.5, 2.5, 2.5, 2.5], "P": [3.16, 3.16]}, "guest's Bader charge, e": -0.77, "guest's Bader volume, Å³": 15.0, "quanta of the guest's vibrations, meV": [34, 36, 36], "relaxation volume, Å³": 2.0, "strain energy of the fixed cell, eV": 0.0, "atoms around the guest (x y z from it, Å)": "Mo 0.00 -1.91 -1.61; Mo 0.00 -1.91 1.61; Mo -1.66 0.96 -1.61; Mo -1.66 0.96 1.61; Mo 1.66 0.96 -1.61; Mo 1.66 0.96 1.61; P 0.00 0.00 3.16; P 0.00 0.00 -3.16; P 3.26 0.00 0.00; P -3.26 0.00 0.00; P -1.63 2.82 0.00; P 1.63 2.82 0.00; P 1.63 -2.82 0.00; P -1.63 -2.82 0.00"}}}, "run_times": ["a perfect crystal, relaxed in r²SCAN in VASP, 4 runs (1 to 4 atoms): 63 to 2,263 s each on 32 vCPUs (AMD EPYC, Intel Xeon).", "a perfect crystal, relaxed in PBEsol in VASP, 3 runs (1 to 4 atoms): 40 to 911 s each on 32 vCPUs (AMD EPYC).", "a perfect crystal, relaxed in RPBE in VASP, 3 runs (1 to 4 atoms): 49 to 3,740 s each on 32 vCPUs (AMD EPYC, Intel Xeon).", "a perfect crystal, relaxed in r²SCAN+rVV10 in VASP, 3 runs (1 to 4 atoms): 50 to 1,752 s each on 32 vCPUs (AMD EPYC).", "a reference gas, relaxed in r²SCAN in VASP, with its vibrations, 3 runs (2 atoms): 197 to 272 s each on 16 vCPUs (AMD EPYC).", "a reference gas, relaxed in PBEsol in VASP, with its vibrations, 3 runs (2 atoms): 118 to 195 s each on 16 vCPUs (AMD EPYC).", "a reference gas, relaxed in RPBE in VASP, with its vibrations, 3 runs (2 atoms): 90 to 118 s each on 16 vCPUs (AMD EPYC).", "a reference gas, relaxed in r²SCAN+rVV10 in VASP, with its vibrations, 3 runs (2 atoms): 550 to 918 s each on 16 vCPUs (AMD EPYC).", "single points in r²SCAN and r²SCAN+rVV10 in VASP, with Bader charges by critic2, and r²SCAN's levels on the fine mesh, 8 runs (127 to 129 atoms): 3,931 to 11,694 s each on 32 vCPUs (AMD EPYC, Intel Xeon).", "a PBEsol single point in VASP, on the coarse mesh, 8 runs (127 to 129 atoms): 669 to 1,262 s each on 16 vCPUs (AMD EPYC, Intel Xeon).", "a RPBE single point in VASP, on the coarse mesh, 8 runs (127 to 129 atoms): 874 to 1,371 s each on 16 vCPUs (AMD EPYC, Intel Xeon).", "a search for forms and paths with the learned potential PET-OMat-S 1.0, which only proposes structures (129 atoms): 340 s on 8 vCPUs (Intel Xeon).", "a search for forms and paths with the learned potential PET-MAD-S 1.6, which only proposes structures (129 atoms): 1,104 s on 8 vCPUs (Intel Xeon).", "the choice of the next runs, with any further paths from the learned potential PET-OMat-S 1.0, 4 runs: 1 to 3 s each on 4 vCPUs (AMD EPYC, Intel Xeon).", "a r²SCAN single point in VASP, to screen a proposed structure, 31 runs (127 to 129 atoms): 603 to 2,227 s each on 16 vCPUs (AMD EPYC, Intel Xeon).", "a r²SCAN relaxation in VASP, with the guest's force constants, 3 runs (128 to 129 atoms): 3,544 to 3,950 s each on 32 vCPUs (AMD EPYC, Intel Xeon).", "a r²SCAN search for a saddle in VASP, with the guest's force constants and a descent to its ends, 2 runs (129 atoms): 8,874 to 10,042 s each on 32 vCPUs (AMD EPYC).", "PBEsol single points in VASP, with and without spin, 4 runs (128 to 129 atoms): 1,559 to 2,941 s each on 16 vCPUs (AMD EPYC, Intel Xeon).", "a search for single sites' forms with the learned potential PET-MAD-S 1.6, which only proposes structures, 2 runs (127 atoms): 249 to 324 s each on 4 vCPUs (Intel Xeon).", "a search for single sites' forms with the learned potential PET-OMat-S 1.0, which only proposes structures, 2 runs (127 atoms): 168 to 253 s each on 4 vCPUs (Intel Xeon).", "a r²SCAN relaxation in VASP, 2 runs (127 atoms): 1,623 to 1,625 s each on 32 vCPUs (AMD EPYC).", "a search for the guest's forms at a vacancy with the learned potential PET-OMat-S 1.0, which only proposes structures, 4 runs (128 atoms): 88 to 148 s each on 8 vCPUs (AMD EPYC, Intel Xeon).", "a search for the guest's forms at a vacancy with the learned potential PET-MAD-S 1.6, which only proposes structures, 2 runs (128 atoms): 128 to 182 s each on 8 vCPUs (Intel Xeon)."]}